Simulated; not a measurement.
{"property": "local vibrational modes of a defect", "host": "wurtzite AlN", "formula": "AlN", "defect": "Si on a site of Al paired with Zr on a site of Al", "symbol": "Si_Al–Zr_Al", "charge": "0", "space_group_of_the_host": "P6_3mc", "series": ["Local modes of Si on a site of Al paired with another defect, in wurtzite AlN", "Local modes of Si_Al–Zr_Al in wurtzite AlN, by charge", "Local modes of Si_Al–Zr_Al(0) across hosts"], "method": "Every value is calculated by DFT, and not measured, in the plane-wave PAW program VASP 6.6.1, and is in the meta-GGA r²SCAN unless it's under another method's name. The cell has 72 sites, on the lattice of r²SCAN in our DFT code, with one mean-value k-point, a cutoff of 500 eV and the PAW files Al, N_GW_new, Si and Zr_sv_GW. Each run began with a rough one in PBEsol. The form and spin that it starts from were the lowest at this charge in HSE06, in a search of many sites, shapes and spins in our DFT code, on an earlier build, in which this charge is stable for some Fermi levels. That leaves out states whose carrier spreads into the host's bands. Such a search misses a lower form in about 4% of cases. r²SCAN relaxed that start, and moved the light atom (Si#1) by ±0.02 Å along three axes. The other force constants began as the perfect supercell's in r²SCAN, with guessed springs for new bonds. Those that a local mode needs were then calculated, by further moves along it, until at least 95% of it lay along calculated moves. That analysis is by our own code. To compare methods, the screened hybrid HSE06 and the GGAs PBEsol and RPBE were each set to relax the defect in that cell, and to move it there along the highest of those modes, up to three (only the highest of a degenerate set), allowing for a small change in their shape. All keep that one lattice. Each method's own would change its values. There is no dispersion term, spin–orbit coupling, temperature or zero-point expansion of the lattice.", "lab_check": "For modes of heavier atoms, r²SCAN passed a check against 45 measured lines in semiconductors, with none in an oxide. It found no mode for one. Its harmonic values of the rest were 2.0% off on average and 9% at worst, and its changes between defects in one host were 8% off, with the right sign in 269 of the 270 that were over 3%. HSE06 was about 2% off, and PBEsol and RPBE 3 to 4% too low. Over both H and heavier atoms, 45 isotope shifts were 4.6% off. Most of the measured lines were read in abstracts, reviews and tables, and no mode in a gap of the host's bands was among them.", "known_error": "In 95 defects in oxides, nitrides and other crystals with wide gaps, a cell of about twice this size changed local modes by 0.5% on average and 2.6% at most, but for one that relaxed otherwise. A 2×2×2 k-mesh changed those of about 120 defects by 0.2% on average and 3% at most. Harder PAW files at 950 eV changed 115 defects' modes by 0.5% on average and 7% at most. Moving every atom changed three defects' by at most 0.2%. A mode near a band's edge can count as local in one cell and not in another, and one can be missed if it's weakly localised, above all in a gap, or if it lies mostly on a displaced neighbour. Under 1,000 cm⁻¹ HSE06's values, which come from its forces, are now and then rough. ", "definitions": "A local mode here lies outside the perfect crystal's phonon bands (over 1% above their top, or in a gap and 2.5% clear of them), and has at least 30% of its kinetic energy on the light atoms and their neighbours. The defect's other atoms may have modes of their own, which are given apart, and only where they were calculated and lie over 2% above the bands. The point group is that of the atoms within about 3 Å of the defect, to 0.05 Å. Modes that it makes degenerate are given as one, at their mean, since the cell's shape and its k-points can split them, and can lower the point group too. Wavenumbers are harmonic unless they're called anharmonic, and are for each element's commonest isotope. Whether a mode shows in infrared absorption or Raman scattering isn't calculated. A light atom's force constants and own wavenumbers are with every other atom held, along its three principal axes, and aren't lines of a spectrum. Its quartiles are those of the wavenumbers among which its kinetic energy along that axis is shared once all atoms move. Inside the host's bands these are rough, since they rest mostly on the perfect crystal's force constants, and are no sharp lines. A small v is a vacancy.", "structure_in_r²SCAN": {"shape": "One Si lies on a 4-fold site of Al, with 4 N at 1.70 to 1.80 Å. One Zr lies 0.35 Å from a 4-fold site of Al, with 5 N at 2.11 to 2.69 Å. Those two atoms are 3.20 Å apart.", "point_group": "C1", "atoms_Å": {"Si#1": "0.000 0.000 0.000", "N#2": "-1.249 -0.985 -0.607", "N#3": "1.462 -0.809 -0.589", "N#4": "-0.065 0.035 1.782", "N#5": "-0.099 1.699 -0.579", "Zr#6": "-3.180 0.020 -0.384"}, "largest_force_left_eV/Å": 0.009}, "electrons_in_r²SCAN": {"net_spin_μB": 2, "moments_in_the_atoms'_spheres_μB": {"Zr#6": 0.71}, "least_gap_within_one_spin_at_the_k_point_eV": 1.18, "energies_of_other_net_spins_above_it_unrelaxed_eV": {"0 μB, with every electron paired (opposed spins weren't tried, and may lie lower)": 0.65, "4 μB": 5.08}}, "top_of_the_host's_phonon_bands_in_r²SCAN": "898 cm⁻¹, from the force constants of a perfect cell of 160 sites. Those lack the long-range field of the longest longitudinal optical waves, which may lie higher, or in a gap. Without that field a gap among the optical bands can also close, and a mode in it then isn't listed.", "local_modes": [{"r²SCAN_wavenumber_cm⁻¹": 931, "degeneracy": 1, "lies": "4% above the host's phonon bands, but so near them that the longest longitudinal optical waves, which the cell lacks, may reach it", "motion": "It mainly stretches N#2–Si#1.", "shares_of_its_kinetic_energy": {"N#2": 0.66, "Si#1": 0.19}, "moves_for_a_longest_of_1": {"Si#1": "0.26 0.23 0.13", "N#2": "-0.70 -0.67 -0.23", "N#3": "0.12 -0.06 -0.03", "N#4": "-0.03 -0.04 0.05", "N#5": "-0.02 0.05 -0.03"}, "changes_of_bonds_with_those_moves": {"Si#1–N#2": 1.36, "Si#1–N#5": -0.1}, "isotopes_in_r²SCAN": [{"change": "³⁰Si in place of ²⁸Si at Si#1", "wavenumber_cm⁻¹": 925, "shift_cm⁻¹": -5.5}, {"change": "¹⁵N in place of ¹⁴N at N#2", "wavenumber_cm⁻¹": 911, "shift_cm⁻¹": -20.1}], "by_method_cm⁻¹": {"r²SCAN": 931, "HSE06": 925, "PBEsol": 899, "RPBE": 912}, "methods'_range_as_%_of_their_mean": 3.5}], "light_atoms_in_r²SCAN": [{"atom": "Si#1", "neighbours_Å": {"N#2": 1.702, "N#3": 1.771, "N#4": 1.784, "N#5": 1.797}, "principal_axes": [{"axis": "-0.76 -0.53 -0.37", "force_constant_eV/Å²": 37.9, "own_wavenumber_cm⁻¹": 607, "quartiles_cm⁻¹": [350, 510, 770]}, {"axis": "-0.65 0.59 0.48", "force_constant_eV/Å²": 30.4, "own_wavenumber_cm⁻¹": 543, "quartiles_cm⁻¹": [330, 450, 710]}, {"axis": "0.04 -0.60 0.80", "force_constant_eV/Å²": 28.0, "own_wavenumber_cm⁻¹": 522, "quartiles_cm⁻¹": [300, 440, 680]}]}], "bonds_by_method_Å": {"Si#1–N#2": {"r²SCAN": 1.702, "HSE06": 1.706, "PBEsol": 1.715, "RPBE": 1.712}}, "host_crystal": {"primitive_cell_Å": ["3.1071 0.0000 0.0000", "-1.5536 2.6908 0.0000", "0.0000 0.0000 4.9789"], "supercell_matrices": {"72 sites": [[-3, -1, -1], [3, 1, -1], [0, -3, 1]]}}, "run_times": ["r²SCAN relaxation, force constants and local modes, in VASP, in the small cell (72 atoms): 1,869 s on 16 vCPUs (AMD EPYC).", "HSE06 relaxation and displacements, in VASP, in the small cell (72 atoms): 1,599 s on 32 vCPUs (AMD EPYC).", "PBEsol relaxation and displacements, in VASP, in the small cell (72 atoms): 383 s on 16 vCPUs (AMD EPYC).", "RPBE relaxation and displacements, in VASP, in the small cell (72 atoms): 307 s on 16 vCPUs (AMD EPYC).", "r²SCAN single point at another spin, in VASP, in the small cell, 2 runs (72 atoms): 73 to 177 s each on 16 vCPUs (AMD EPYC, Intel Xeon)."]}